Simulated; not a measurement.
{"formula": "La6MnSn2S14", "space_group": "P3", "property": "surface energy and band edges", "of": {"face": "(0 0 0 1)", "terminations": ["half a plane of S, with S at 0.29 Å beneath it as cut", "half a plane of S, with La3S3 at 1.54 Å beneath it as cut"]}, "method": {"name": "r²SCAN on a slab", "program": "dft"}, "notes": ["The cut leaves half of one plane on each side, and a face that ends in a whole plane can have very different values.", "The cut breaks 11.3 La–S (2.97 to 3.44 Å) and 2.7 Sn–S (2.35 to 2.41 Å) bonds per nm², for the two new faces together.", "The slab's two sides differ, so its energy and stress are their means, and any pair of numbers is in the order of the terminations.", "The slab is bare and stoichiometric. A learned potential (PET-OMat) chose its cut and starting positions, from which r²SCAN relaxed it, with its middle held.", "The values leave out spin–orbit coupling.", "The remaining notes are on the crystal's structure and ground state.", "r²SCAN can choose the wrong magnetic order, or give one to a crystal that really has none."], "caution": "Some of these results are doubtful; see the notes after them.", "values": {"mean_surface_energy_J_per_m2": null, "ionisation_energy_eV": null, "electron_affinity_eV": null}, "structure": {"cell": {"a": 10.364, "c": 6.05}, "sites": [["La", "3d", 0.1338, 0.3559, 0], ["La", "3d", 0.3573, 0.2248, 0.4958], ["Mn", "1a", 0, 0, 0.7218], ["Sn", "1b", "1/3", "2/3", 0.578], ["Sn", "1c", "2/3", "1/3", 0.0703], ["S", "1b", "1/3", "2/3", 0.189], ["S", "1c", "2/3", "1/3", 0.6821], ["S", "3d", 0.0921, 0.2451, 0.4837], ["S", "3d", 0.092, 0.5755, 0.7423], ["S", "3d", 0.2443, 0.15, 0.9537], ["S", "3d", 0.5145, 0.0924, 0.236]], "relaxed_in": "r²SCAN", "starting_structure": "a guess, made by putting other elements into another crystal's structure, and relaxing or resizing it with learned potentials", "slab": {"atoms": 92, "thickness_A": 12.1, "surface_cell": {"a": 10.36, "b": 17.95, "gamma": 90.0}}}, "ground_state": {"method": "r²SCAN", "program": "dft", "energy_above_hull_meV_per_atom": 0, "magnetic_order": "ferromagnetic", "kind_of_order_is_decided_in_this_method": false}, "notes_on_the_results": {"notes": ["The slab, or the cell that it's set against, may not have kept the crystal's state of spins and orbitals, since the slab has under a quarter of that cell's gap. So its figures are unreliable, and none is given as a value.", "The remaining notes are on the crystal's structure and ground state.", "The magnetic order is undecided, since the lowest states are too close to rank with confidence.", "The gap depends on the order: in r²SCAN and on the same k-points, another state, with opposed spins and no net moment, has a gap that is 0.14 eV wider.", "Without a U, the gap in r²SCAN of a compound with moments on an open d shell can be several times too narrow."], "on_the_method": {"known_error": "None applies, since it gives no value."}}, "run_times": {"this_property": ["The learned potential PET-OMat, first guess at the structure, which DFT may not use (23 atoms): 7 s on 4 vCPUs (AMD EPYC).", "The learned potential PET-OMat, screening and relaxations of candidate slabs, 5 runs: from 65 s (at most 96 atoms, 1 face) to 4.1 min (at most 96 atoms, 12 faces) on 16 vCPUs, summing to 11 min.", "r²SCAN single point, 20 runs (spin-polarised): from 23 s (23 atoms, 54 k-points) to 7.2 min (138 atoms, 4 k-points, cell with vacuum) on 16 vCPUs (AMD EPYC), summing to 50 min.", "r²SCAN single point, 4 runs (23 atoms, spin-polarised): from 26 s (16 k-points) to 61 s (24 k-points) on 4 vCPUs (AMD EPYC), summing to 3.1 min.", "r²SCAN single point, 8 runs (spin-polarised): from 4.7 min (46 atoms, 240 k-points) to 33 min (138 atoms, 30 k-points, cell with vacuum) on 32 vCPUs, summing to 1.9 h.", "r²SCAN relaxation in a fixed cell, 6 runs (spin-polarised, cell with vacuum): from 65 s (46 atoms, 6 k-points, 6 steps) to 4.9 min (92 atoms, 2 k-points, 11 steps) on 16 vCPUs (AMD EPYC), summing to 17 min.", "r²SCAN relaxation in a fixed cell (92 atoms, 12 k-points, spin-polarised, cell with vacuum, 6 steps): 7.0 min on 32 vCPUs (AMD EPYC).", "r²SCAN single point with band energies (69 atoms, 8 k-points, bands at 17 k-points, spin-polarised, cell with vacuum): 3.5 min on 16 vCPUs (AMD EPYC).", "r²SCAN single point with band energies (23 atoms, 16 k-points, bands at 1 k-point, spin-polarised): 27 s on 4 vCPUs (AMD EPYC).", "HSE06 single point with band energies (23 atoms, 16 k-points, bands at 2 k-points, spin-polarised): 2.6 min on 16 vCPUs (AMD EPYC).", "HSE06 single point, 2 runs (46 atoms, 4 k-points, spin-polarised, cell with vacuum): 2.3 to 4.9 min each on 16 vCPUs (AMD EPYC).", "r²SCAN relaxation in a fixed cell, unfinished (138 atoms, 12 k-points, spin-polarised, cell with vacuum): 12 h on 32 vCPUs (AMD EPYC).", "Together these used 462 vCPU-hours.", "These runs were for 7 cuts of its faces together."]}}